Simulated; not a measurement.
{"material": "C2/c Ta₂O₅(100) on Fd-3m MgAl₂O₄(111)", "family": "junctions of semiconductors and insulators", "design": {"substrate": "MgAl2O4", "film": "Ta2O5", "fit": 1}, "method": "One abrupt interface between two stoichiometric slabs in vacuum, at 0 K, with the film strained to the substrate. Indices are on the axes of each space group's standard setting. Each crystal was relaxed beforehand in r²SCAN+rVV10 in VASP. The learned potential PET-MAD ranked its faces and endings, and with D3 chose the arrangement, and but for magnetic metals and some other magnets set the film's thinning and inner displacements and each slab's far face, which DFT holds as they are. r²SCAN+rVV10 in our DFT code (PAW, 480 eV, dipole correction) relaxed up to 6 Å on each side of the interface, and the same atoms of each slab alone, for up to three pairs of endings. The values are those of the pair with the highest work of separation less the cost of its two cuts, which is the potential's less what the bare slabs gain in DFT. Band edges are those of the unstrained bulk crystals in HSE06, plus any spin–orbit shift from r²SCAN in VASP, lined up by the atoms' potentials in each slab's middle, and followed to the interface along any field there.", "check_against_measurements": {"summary": "The valence offsets were compared with published measurements on 103 pairs, whatever face was measured, and the conduction offsets on 40, many of them derived from measured gaps. They were 0.91 and 0.93 eV off (root mean square). Half of the valence offsets were within 0.38 eV, but 19 missed by over 1 eV, and the worst by 3.9 eV. Sorted afterwards, those with a face that is said to be made neutral by a partly filled plane, or with a warning of a field, did no better than predicting no change, and those with a gap of over 6 eV were about 1.2 eV off. The work and the dipole are unchecked. About a fifth of the library was added after this comparison: most of its magnets, ordered alloys and semimetals, every crystal of over 24 atoms, and those with Pr, Nd or a noble gas.", "properties": {"valence offset": {"bar": "missed, with a mean error in a change of 0.92 eV, against a bar of 0.35 and 1.76 for predicting no change", "least_change_taken_as_resolved": "0.95 eV"}, "conduction offset": {"bar": "missed, with a mean error in a change of 0.70 eV, against a bar of 0.35 and 1.42 for predicting no change", "least_change_taken_as_resolved": "0.95 eV"}}}, "known_limit": "Our DFT code often warns that a k-mesh, which is shifted off Γ, lacks the crystal's symmetry. For 107 bulk crystals with that warning, the HSE06 gaps were within 0.1 eV of VASP's. Its effect on the slabs is untested.", "warnings": ["This is the B form of Ta₂O₅, which is made under pressure, and not the form of usual films.", "Nothing tests how far the two crystals would react in time, or whether this interface could be grown. Other faces, endings or oxygen contents can give very different values."], "caution": "Some of these results are doubtful; see the notes after them.", "substrate": {"formula": "MgAl2O4", "space_group": "Fd-3m", "lattice_lengths_A": [8.062, 8.062, 8.062], "face": "(111)", "cells_in_the_ending": 2, "outer_planes_before_relaxing": "Al, Mg₂ at 0.6 Å, O₈ at 1.3 Å, Al₆ at 2.3 Å", "on_the_relaxed_bare_face": "each element's outermost atom lies at a depth of 0.0 Å for Al, 0.3 Å for Mg and 0.6 Å for O", "hse06_gap_eV": 7.27, "r2scan_rvv10_gap_without_spin_orbit_coupling_eV": 6.22, "spin_orbit_coupling_included": false, "bare_ionisation_energy_eV": 5.28, "bare_electron_affinity_eV": -1.99}, "film": {"formula": "Ta2O5", "space_group": "C2/c", "lattice_lengths_A": [12.798, 4.838, 5.511], "face": "(100)", "cells_in_the_ending": 1, "outer_planes_before_relaxing": "O₂, Ta₂ at 0.8 Å, O₂ at 1.2 Å, O₂ at 2.5 Å", "on_the_relaxed_bare_face": "each element's outermost atom lies at a depth of 0.0 Å for O and 0.7 Å for Ta", "note": "The lattice lengths are the unstrained crystal's, and the bare levels the strained film's.", "hse06_gap_eV": 4.69, "r2scan_rvv10_gap_without_spin_orbit_coupling_eV": 3.68, "spin_orbit_coupling_included": true, "bare_ionisation_energy_eV": 8.7, "bare_electron_affinity_eV": 4.01}, "fit": "2 cells of Ta₂O₅(100) on 2 of MgAl₂O₄(111), with [001] along [1-10], in 56.3 Å² and 196 atoms; the film is strained by +3.4% and +2.1% in the plane and −1.5% along its normal", "values": {"valence_offset_eV": -1.02, "conduction_offset_eV": -3.61, "work_of_separation_J_per_m2": 2.11, "shortest_distance_across_A": 1.85, "interface_dipole_eV": 2.4, "alignment": "staggered (type II), with the lower conduction edge in Ta₂O₅ and the higher valence edge in MgAl₂O₄"}, "standard_errors": {}, "definitions": {"valence_offset_eV": "The film's valence edge less the substrate's.", "conduction_offset_eV": "The film's conduction edge less the substrate's.", "work_of_separation_J_per_m2": "The energy to part the interface into two relaxed slabs, with the film still strained.", "shortest_distance_across_A": "The shortest distance between an atom of the substrate and one of the film.", "interface_dipole_eV": "How far joining raises the film's levels against the substrate's, from where a common vacuum level puts them."}, "search": ["the learned potential PET-MAD, with D3's dispersion, relaxed 32 placings, and has a work of separation of 2.12 J/m² for this one", "MgAl₂O₄(111) is made neutral by a partly filled outer plane, and ends, before relaxing and in 2 cells of its face, in Al, Mg₂ at 0.6 Å, O₈ at 1.3 Å, Al₆ at 2.3 Å", "Ta₂O₅ ends, before relaxing and in one cell of its face, in O₂, Ta₂ at 0.8 Å, O₂ at 1.2 Å, O₂ at 2.5 Å"], "other_endings": [], "bonding": "shortest distance across 1.85 Å (Ta–O, the film's atom first); contacts within 1.17 times their covalent radii and 0.7 Å of both atoms' shortest: Ta–O 1.8 per nm² at 1.85 Å, O–Al 3.6 per nm² at 1.88–1.91 Å, O–Mg 3.6 per nm² at 1.96–2.00 Å", "structure": {"cell_A": [[-2.85, 4.937, 0.0], [-8.551, -4.937, 0.0], [0.0, 0.0, 50.4]], "symbols": "Al Mg Mg O O O O O O O O Al Al Al Al Al Al O O O O O O O O Mg Mg Al Al Mg Mg O O O O O O O O Al Al Al Al Al Al O O O O O O O O Mg Mg Al Al Mg Mg O O O O O O O O Al Al Al Al Al Al O O O O O O O O Mg Mg Al Al Mg Mg O O O O O O O O Al Al Al Al Al Al O O O O O O O O Mg Mg Al O O Ta Ta O O O O O O Ta Ta O O O O Ta Ta O O O O O O Ta Ta O O O O Ta Ta O O O O O O Ta Ta O O O O Ta Ta O O O O O O Ta Ta O O O O Ta Ta O O O O O O Ta Ta O O O O Ta Ta O O O O O O Ta Ta O O", "substrate_atoms": 112, "positions_from_the_learned_potential_A": [[-5.71, 3.28, 6.8], [-8.65, 1.59, 7.18], [-2.75, 1.71, 7.26], [-7.18, -2.41, 7.88], [-4.18, -2.41, 7.6], [-8.53, -0.07, 7.89], [-4.41, 2.51, 7.59], [-9.87, -2.41, 7.93], [-2.88, -0.14, 7.59], [-2.87, 4.93, 7.91], [-5.69, 0.01, 7.92], [-4.37, -0.79, 8.89], [-4.16, 4.18, 8.92], [-5.72, 1.55, 8.89], [-9.93, -0.8, 8.78], [-7.17, -0.85, 8.75], [-8.51, -3.26, 8.78], [-2.85, -1.64, 9.68], [-8.52, -1.63, 9.86], [-6.94, 0.78, 10.03], [-7.32, -4.22, 10.01], [-5.65, -1.46, 10.02], [-1.31, 0.7, 10.02], [-4.38, 0.76, 9.96], [-2.9, 3.45, 10.02], [-8.59, 1.62, 10.59], [-2.81, 1.67, 10.64], [-8.54, -4.93, 11.19], [-5.72, -0.01, 11.21], [-5.7, 3.29, 11.71], [-8.55, -1.65, 11.75], [-4.43, -0.73, 12.44], [-1.27, -0.73, 12.44], [-5.7, 1.47, 12.44], [-10.13, -0.73, 12.44], [-6.97, -0.73, 12.44], [-8.55, -3.47, 12.44], [-5.7, -3.29, 12.56], [-2.85, 1.65, 12.56], [-1.43, 0.82, 13.54], [-7.13, -4.11, 13.54], [-2.85, 3.29, 13.54], [-7.13, 0.82, 13.54], [-4.28, 0.82, 13.54], [-5.7, -1.65, 13.54], [-0.0, -0.0, 14.51], [-5.7, -0.0, 14.51], [-4.12, 2.38, 14.64], [-4.43, -2.56, 14.64], [-2.85, 0.18, 14.64], [-6.97, -2.56, 14.64], [-1.58, 2.38, 14.64], [-8.55, 0.18, 14.64], [-2.85, -1.65, 15.28], [-8.55, -1.65, 15.28], [-5.7, -3.29, 15.86], [-2.85, 1.65, 15.86], [-0.0, -0.0, 16.45], [-5.7, -0.0, 16.45], [-1.58, 0.91, 17.09], [-6.97, -4.03, 17.09], [-2.85, 3.11, 17.09], [-7.28, 0.91, 17.09], [-4.12, 0.91, 17.09], [-5.7, -1.82, 17.09], [-2.85, -1.65, 17.22], [-8.55, -1.65, 17.22], [-7.13, -2.47, 18.19], [-4.28, -2.47, 18.19], [-8.55, 0.0, 18.19], [-4.28, 2.47, 18.19], [-1.43, 2.47, 18.19], [-2.85, -0.0, 18.19], [-5.7, -3.29, 19.17], [-2.85, 1.65, 19.17], [-9.82, -0.91, 19.29], [-1.58, -0.91, 19.29], [-8.55, -3.11, 19.29], [-4.12, -0.91, 19.29], [-7.28, -0.91, 19.29], [-5.7, 1.82, 19.29], [-2.85, 4.93, 20.0], [-5.7, 0.0, 19.98], [-2.85, -1.64, 20.52], [-8.55, -1.64, 20.52], [-5.71, -3.26, 21.09], [-2.83, 1.71, 21.12], [-7.27, -2.34, 21.7], [-4.13, -2.36, 21.74], [-8.5, -0.14, 21.69], [-4.42, 2.58, 21.79], [-9.81, -2.32, 21.75], [-2.91, -0.15, 21.67], [-2.87, 4.78, 21.94], [-5.7, 0.04, 21.92], [-4.25, -0.81, 22.85], [-1.55, -0.68, 22.86], [-5.69, 1.73, 22.88], [-9.87, -0.71, 22.86], [-7.15, -0.83, 22.81], [-8.58, -3.25, 22.96], [-2.85, -1.59, 23.8], [-8.53, -1.58, 23.82], [-6.96, 0.83, 23.98], [-7.22, -4.11, 23.74], [-5.7, -1.44, 23.96], [-1.42, 0.86, 23.75], [-4.44, 0.72, 24.03], [-2.79, 3.62, 24.66], [-5.76, -3.29, 24.42], [-2.86, 1.69, 24.53], [-5.8, -0.02, 25.04], [-5.86, -3.31, 43.6], [-2.98, 1.64, 43.6], [-8.95, -0.18, 42.88], [-1.29, 0.95, 42.88], [-9.37, -2.09, 42.91], [-7.98, -4.58, 42.91], [-1.78, 0.72, 41.08], [-8.5, 0.12, 41.08], [-9.85, -1.79, 39.72], [-8.0, -4.02, 39.73], [-1.38, 1.37, 39.33], [-9.26, 0.11, 39.33], [-4.09, 4.19, 38.57], [-7.5, -1.08, 38.58], [-9.07, -3.29, 37.46], [-9.93, -0.49, 37.46], [-3.23, 4.49, 36.7], [-8.18, -1.66, 36.69], [-3.29, 2.7, 36.31], [-6.61, -2.51, 36.31], [-8.98, -1.65, 34.96], [-8.56, -4.67, 34.96], [-8.55, 0.86, 33.61], [-2.38, 1.13, 33.61], [-8.61, -0.94, 33.23], [-0.81, 0.28, 33.23], [-8.47, -3.03, 32.46], [-10.46, -0.89, 32.47], [-7.72, -0.65, 31.34], [-1.48, -0.35, 31.33], [-7.65, -2.76, 30.59], [-2.64, 3.45, 30.41], [-10.54, 0.41, 30.2], [-9.53, -2.3, 30.17], [-3.21, 3.51, 28.68], [-7.27, -2.15, 28.76], [-8.33, -4.04, 26.7], [-9.52, -1.44, 27.04], [-2.85, 3.93, 26.5], [-7.85, -2.22, 27.0], [-2.94, 1.84, 26.5], [-5.93, -3.18, 26.36], [-1.59, -0.84, 43.6], [-7.25, -0.82, 43.6], [-4.67, 2.29, 42.88], [-5.57, -1.51, 42.88], [-5.1, 0.38, 42.91], [-3.7, -2.11, 42.91], [-6.05, -1.75, 41.08], [-4.22, 2.59, 41.08], [-5.57, 0.68, 39.72], [-3.72, -1.55, 39.73], [-5.66, -1.1, 39.33], [-4.98, 2.58, 39.33], [-8.36, 1.72, 38.57], [-3.23, 1.39, 38.58], [-4.8, -0.82, 37.46], [-5.66, 1.98, 37.46], [-7.51, 2.02, 36.7], [-3.9, 0.81, 36.69], [-7.56, 0.23, 36.31], [-2.34, -0.04, 36.31], [-4.71, 0.82, 34.96], [-4.29, -2.2, 34.96], [-4.28, 3.32, 33.61], [-6.66, -1.34, 33.61], [-4.34, 1.53, 33.23], [-5.09, -2.19, 33.23], [-4.19, -0.56, 32.46], [-6.18, 1.58, 32.47], [-3.5, 1.82, 31.33], [-5.77, -2.78, 31.33], [-3.33, -0.29, 30.68], [-6.84, 0.96, 30.67], [-6.29, 2.88, 30.19], [-5.28, 0.16, 30.16], [-7.66, 0.86, 28.89], [-2.89, 0.5, 28.98], [-4.07, -1.7, 27.4], [-5.29, 0.82, 26.66], [-7.17, 1.4, 27.22], [-3.38, 0.18, 27.25], [-7.12, -0.59, 26.25], [-1.92, -0.67, 26.51]], "relaxed_positions_A": [[-5.71, 3.28, 6.8], [-8.65, 1.59, 7.18], [-2.75, 1.71, 7.26], [-7.18, -2.41, 7.88], [-4.18, -2.41, 7.6], [-8.53, -0.07, 7.89], [-4.41, 2.51, 7.59], [-9.87, -2.41, 7.93], [-2.88, -0.14, 7.59], [-2.87, 4.93, 7.91], [-5.69, 0.01, 7.92], [-4.37, -0.79, 8.89], [-4.16, 4.18, 8.92], [-5.72, 1.55, 8.89], [-9.93, -0.8, 8.78], [-7.17, -0.85, 8.75], [-8.51, -3.26, 8.78], [-2.85, -1.64, 9.68], [-8.52, -1.63, 9.86], [-6.94, 0.78, 10.03], [-7.32, -4.22, 10.01], [-5.65, -1.46, 10.02], [-1.31, 0.7, 10.02], [-4.38, 0.76, 9.96], [-2.9, 3.45, 10.02], [-8.59, 1.62, 10.59], [-2.81, 1.67, 10.64], [-8.54, -4.93, 11.19], [-5.72, -0.01, 11.21], [-5.7, 3.29, 11.71], [-8.55, -1.65, 11.75], [-4.43, -0.73, 12.44], [-1.27, -0.73, 12.44], [-5.7, 1.47, 12.44], [-10.13, -0.73, 12.44], [-6.97, -0.73, 12.44], [-8.55, -3.47, 12.44], [-5.7, -3.29, 12.56], [-2.85, 1.65, 12.56], [-1.43, 0.82, 13.54], [-7.13, -4.11, 13.54], [-2.85, 3.29, 13.54], [-7.13, 0.82, 13.54], [-4.28, 0.82, 13.54], [-5.7, -1.65, 13.54], [0.0, 0.0, 14.51], [-5.7, 0.0, 14.51], [-4.12, 2.38, 14.64], [-4.43, -2.56, 14.64], [-2.85, 0.18, 14.64], [-6.97, -2.56, 14.64], [-1.58, 2.38, 14.64], [-8.55, 0.18, 14.64], [-2.85, -1.65, 15.28], [-8.55, -1.65, 15.28], [-5.7, -3.29, 15.86], [-2.85, 1.65, 15.86], [0.0, 0.0, 16.45], [-5.7, 0.0, 16.45], [-1.58, 0.91, 17.09], [-6.97, -4.03, 17.09], [-2.85, 3.11, 17.09], [-7.28, 0.91, 17.09], [-4.12, 0.91, 17.09], [-5.7, -1.82, 17.09], [-2.85, -1.65, 17.22], [-8.55, -1.65, 17.22], [-7.13, -2.47, 18.19], [-4.28, -2.47, 18.19], [-8.55, 0.0, 18.19], [-4.28, 2.47, 18.19], [-1.43, 2.47, 18.19], [-2.85, 0.0, 18.19], [-5.7, -3.29, 19.17], [-2.85, 1.65, 19.17], [-9.82, -0.91, 19.29], [-1.58, -0.91, 19.29], [-8.55, -3.11, 19.29], [-4.12, -0.91, 19.29], [-7.28, -0.91, 19.29], [-5.7, 1.82, 19.29], [-2.85, 4.93, 19.98], [-5.7, 0.0, 19.97], [-2.86, -1.64, 20.51], [-8.55, -1.64, 20.51], [-5.71, -3.27, 21.08], [-2.83, 1.72, 21.1], [-7.27, -2.35, 21.71], [-4.13, -2.36, 21.75], [-8.49, -0.14, 21.71], [-4.41, 2.59, 21.8], [-9.81, -2.32, 21.77], [-2.91, -0.14, 21.68], [-2.87, 4.8, 21.94], [-5.7, 0.04, 21.93], [-4.25, -0.81, 22.85], [-1.55, -0.67, 22.84], [-5.69, 1.73, 22.88], [-9.87, -0.71, 22.87], [-7.14, -0.84, 22.81], [-8.57, -3.26, 22.96], [-2.84, -1.59, 23.81], [-8.51, -1.59, 23.85], [-6.94, 0.84, 24.01], [-7.22, -4.13, 23.76], [-5.69, -1.44, 23.97], [-1.4, 0.84, 23.78], [-4.43, 0.72, 24.05], [-2.74, 3.62, 24.68], [-5.76, -3.29, 24.41], [-2.84, 1.69, 24.51], [-5.78, -0.02, 25.04], [-5.87, -3.33, 43.59], [-2.98, 1.63, 43.59], [-8.95, -0.19, 42.87], [-1.3, 0.94, 42.87], [-9.38, -2.1, 42.9], [-7.98, -4.6, 42.9], [-1.78, 0.7, 41.07], [-8.5, 0.11, 41.07], [-9.85, -1.81, 39.71], [-8.0, -4.03, 39.72], [-1.39, 1.35, 39.32], [-9.26, 0.1, 39.32], [-4.09, 4.17, 38.56], [-7.51, -1.09, 38.57], [-9.08, -3.3, 37.45], [-9.94, -0.51, 37.45], [-3.24, 4.48, 36.69], [-8.18, -1.68, 36.68], [-3.29, 2.68, 36.3], [-6.62, -2.53, 36.3], [-8.99, -1.67, 34.95], [-8.57, -4.68, 34.95], [-8.56, 0.84, 33.6], [-2.39, 1.11, 33.6], [-8.61, -0.95, 33.22], [-0.82, 0.26, 33.22], [-8.47, -3.05, 32.45], [-10.46, -0.91, 32.46], [-7.73, -0.66, 31.34], [-1.49, -0.35, 31.32], [-7.66, -2.76, 30.56], [-2.65, 3.44, 30.41], [-10.56, 0.4, 30.19], [-9.54, -2.32, 30.16], [-3.22, 3.47, 28.69], [-7.26, -2.15, 28.75], [-8.34, -4.04, 26.73], [-9.51, -1.42, 27.08], [-2.84, 3.92, 26.5], [-7.85, -2.22, 26.98], [-2.91, 1.84, 26.5], [-5.94, -3.2, 26.36], [-1.59, -0.86, 43.59], [-7.26, -0.84, 43.59], [-4.68, 2.28, 42.87], [-5.57, -1.53, 42.87], [-5.1, 0.36, 42.9], [-3.71, -2.13, 42.9], [-6.05, -1.77, 41.07], [-4.23, 2.58, 41.07], [-5.57, 0.66, 39.71], [-3.72, -1.57, 39.72], [-5.66, -1.11, 39.32], [-4.99, 2.57, 39.32], [-8.37, 1.71, 38.56], [-3.23, 1.37, 38.57], [-4.8, -0.83, 37.45], [-5.66, 1.96, 37.45], [-7.51, 2.01, 36.69], [-3.91, 0.79, 36.68], [-7.56, 0.22, 36.3], [-2.34, -0.06, 36.3], [-4.71, 0.8, 34.95], [-4.29, -2.22, 34.95], [-4.28, 3.31, 33.6], [-6.66, -1.36, 33.6], [-4.34, 1.52, 33.22], [-5.09, -2.2, 33.22], [-4.2, -0.58, 32.45], [-6.19, 1.56, 32.46], [-3.51, 1.8, 31.33], [-5.77, -2.79, 31.33], [-3.33, -0.29, 30.65], [-6.86, 0.96, 30.64], [-6.29, 2.87, 30.19], [-5.29, 0.16, 30.16], [-7.67, 0.88, 28.88], [-2.89, 0.48, 28.96], [-4.07, -1.71, 27.39], [-5.28, 0.82, 26.67], [-7.17, 1.4, 27.19], [-3.37, 0.17, 27.22], [-7.09, -0.59, 26.27], [-1.91, -0.69, 26.51]], "largest_force_eV_per_A": 0.051}, "notes_on_the_results": {"warnings": ["The slab of MgAl₂O₄ carries a field, by which its levels are put 0.23 eV lower at the interface than in its middle. The values are less sure for that.", "Alone, the slab of MgAl₂O₄ has states deep in its gap, as a face that isn't fully reconstructed does. Its bare levels, the dipole and the work may therefore be far from a real surface's, and so may the line-up where the crystals hardly bond."]}, "run_times": ["structure search with the learned potential PET-MAD and D3 (196 atoms): 646 s on 16 vCPUs (AMD EPYC).", "r²SCAN+rVV10 potentials and edges of a bulk crystal in our DFT code, 2 runs (14 atoms): 4 to 9 s each on 16 vCPUs (AMD EPYC, Intel Xeon).", "HSE06 band edges of a bulk crystal in our DFT code, 2 runs (14 atoms): 10 to 11 s each on 16 vCPUs (AMD EPYC, Intel Xeon).", "r²SCAN+rVV10 relaxation of a slab in our DFT code, 3 runs (84 to 196 atoms): 79 to 685 s each on 16 vCPUs (AMD EPYC, Intel Xeon).", "r²SCAN+rVV10 single point of a slab in our DFT code, 3 runs (84 to 196 atoms): 36 to 170 s each on 16 vCPUs (AMD EPYC, Intel Xeon)."]}